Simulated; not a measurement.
{"formula": "LaCmCl6", "space_group": "P-6", "property": "magnetic ground state among collinear orders", "method": {"name": "r²SCAN+rVV10", "program": "dft", "known_error": "On compounds of Ce, Yb and the actinides in our tests, it told rightly whether a magnet has a net moment or is an antiferromagnet in 29 of 41, and gave moments to 30 of 43 that have no magnetic order."}, "notes": ["The moments are spins alone, and a site's is that within a sphere whose radius is about 0.4 of its atom's shortest bond.", "The values with spin–orbit coupling rest on a further run, with no atom moved and the spins started along c. All the others leave it out.", "Nearly all the compounds of Cm from which the hull is built are copies of like elements' compounds, so a missing competing phase is likelier than usual.", "The gap of a halide in r²SCAN+rVV10 is typically 25 to 35% too narrow, by our tests.", "With spin–orbit coupling a gap in r²SCAN+rVV10 is usually too narrow, so it needn't be nearer the real one than the gap without."], "caution": "Some of these results are doubtful; see the notes after them.", "structure": {"cell": {"a": 7.408, "c": 4.284}, "sites": [["La", "1a", 0, 0, 0], ["Cm", "1d", "1/3", "2/3", 0.5], ["Cl", "3j", 0.0569, 0.424, 0], ["Cl", "3k", 0.284, 0.253, 0.5]], "relaxed_in": "r²SCAN+rVV10", "starting_structure": "a guess, made by putting other elements into another crystal's structure, with its cell estimated from like compounds, by learned potentials and a fit to DFT's volumes"}, "values": {"magnetic_order": "antiferromagnetic", "kind_of_order_is_decided_in_this_method": true, "net_moment_μB_per_formula_unit": 0.0, "site_moments_μB": {"Cm": [6.78, -6.78]}, "with_spin_orbit": {"sizes_of_spin_moments_μB": {"Cm": 6.61}}, "without_it_on_the_same_k_points": {"sizes_of_spin_moments_μB": {"Cm": 6.78}}, "list_of_orders": [{"order": "the ground state's order (spins opposed in all of the Cm–Cm pairs at 4.28 Å and 2/3 at 7.41 Å)", "energy_meV_per_magnetic_atom": -1.6}, {"order": "spins opposed in all of the Cm–Cm pairs at 4.28 Å and none at 7.41 Å", "energy_meV_per_magnetic_atom": -1.6}, {"order": "spins opposed in none of the Cm–Cm pairs at 4.28 Å and 2/3 at 7.41 Å", "energy_meV_per_magnetic_atom": 0.0}, {"order": "parallel spins", "energy_meV_per_magnetic_atom": 0}]}, "ground_state": {"method": "r²SCAN+rVV10", "program": "dft", "energy_above_hull_meV_per_atom": 4}, "notes_on_the_results": {"notes": ["By their coarse meshes of k-points, the list's energies can be several meV off.", "Spins are opposed in all of the Cm–Cm pairs at 4.28 Å. The spins form alternating (101) layers, 3.6 Å apart.", "This is the lowest state found from four collinear starts. The list's distances and energies, per Cm, are from rougher runs with fewer k-points, on the structure relaxed from parallel spins. With the full k-points, and relaxed only where that promised a gain, this state lies 1.6 meV per Cm below parallel spins. Relaxing this order promised next to no gain, so its structure is the one to which the parallel start relaxed."]}}